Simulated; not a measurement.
{"formula": "Ra3AlO5", "space_group": "I4/mcm", "property": "plasma frequency and Fermi velocity", "method": {"name": "r²SCAN", "program": "The DFT code and BoltzTraP2 26.3.1", "known_error": "In our tests on 28 metals, its plasma frequencies missed the measured ones by 13% in the median and were mostly too high, most of all in the magnets Fe and FeSn, at 1.7 and 2.6 times the measured."}, "notes": ["BoltzTraP2 interpolated the bands from 452 irreducible k-points. The sums over the Fermi surface are at 300 K, without spin–orbit coupling. The plasma frequency is Drude's, unscreened. All electrons are taken to have one mean free path λ, which isn't calculated. Correlations that make electrons heavier are left out.", "These are the figures of the magnetic order that is given, and can change much with that order.", "The remaining notes are on the crystal's structure and ground state.", "Nearly all the compounds of Ra from which the hull is built are copies of like elements' compounds, so a missing competing phase is likelier than usual.", "r²SCAN can give a metal moments that are too large, or that the real one lacks, and can choose the wrong order."], "caution": "The crystal's structure or ground state is in some doubt; see the notes after the results.", "structure": {"cell": {"a": 7.445, "c": 11.885}, "sites": [["Ra", "4a", 0, 0, 0.25], ["Ra", "8h", 0.1779, 0.6779, 0], ["Al", "4b", 0, 0.5, 0.25], ["O", "4c", 0, 0, 0], ["O", "16l", 0.1314, 0.6314, 0.343]], "relaxed_in": "r²SCAN", "starting_structure": "a guess, made by putting other elements into another crystal's structure, with its cell estimated from like compounds, by learned potentials and a fit to DFT's volumes"}, "values": {"plasma_frequency_eV": 1.37, "rms_fermi_velocity_1e5_m_per_s": 1.62, "resistivity_times_mean_free_path_1e-16_ohm_m2": 47.9, "lowest_plasma_frequency_eV": 0.82, "highest_plasma_frequency_eV": 1.57, "resistivity_times_mean_free_path_along_best_axis_1e-16_ohm_m2": 38.8, "resistivity_times_mean_free_path_along_worst_axis_1e-16_ohm_m2": 90.7, "spin_polarisation_of_current_percent": -100}, "ground_state": {"method": "r²SCAN", "program": "dft", "energy_above_hull_meV_per_atom": 48, "magnetic_order": "ferromagnetic"}, "notes_on_the_results": {"notes": ["The plasma frequency is 1.57 eV in the ab plane and 0.82 along c, with a root mean square of 1.37.", "The resistivity times λ is 38.8 × 10⁻¹⁶ Ω m² in the ab plane and 90.7 along c, with a harmonic mean of 47.9.", "The mean plasma frequency is 0.00 eV for the majority spin and 1.37 eV for the minority spin, which add in squares. In these sums the two spins have 0.00 and 0.50 states per eV and atom. With one relaxation time, the current's spin polarisation is 100%, in favour of the minority spin.", "The remaining notes are on the crystal's structure and ground state.", "The crystal's carriers and moments are those of holes in its anions' p bands. A functional without exact exchange spreads such holes too far, and so can a hybrid on the same symmetric structure. A real crystal would probably trap them, on single anions or in bonds between two, and not be a magnetic metal."]}, "run_times": {"this_property": ["r²SCAN single point with band energies, 7 runs (18 atoms, 400 k-points, spin-polarised): from 1.9 min (bands at 30 k-points) to 3.5 min (bands at 452 k-points) on 16 vCPUs (Intel Xeon), summing to 18 min.", "BoltzTraP2, band interpolation and Boltzmann transport, 4 runs (18 atoms, 14 bands): from 4 s (30 irreducible k-points) to 7 s (452 irreducible k-points) on 4 vCPUs (AMD EPYC), summing to 21 s.", "Together these used 4.9 vCPU-hours."]}}